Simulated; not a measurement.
{"material": "Fm-3m YB₁₂(110) on Fd-3m La₂Hf₂O₇(110)", "family": "metals on semiconductors and insulators", "design": {"substrate": "La2Hf2O7", "film": "YB12", "fit": 1}, "method": "One abrupt interface between two stoichiometric slabs in vacuum, at 0 K, with the film strained to the substrate. Indices are on the axes of each space group's standard setting. Each crystal was relaxed beforehand in r²SCAN+rVV10 in VASP. The learned potential PET-MAD ranked its faces and endings, and with D3 chose the arrangement, and but for magnetic metals and some other magnets set the film's thinning and inner displacements and each slab's far face, which DFT holds as they are. r²SCAN+rVV10 in our DFT code (PAW, 480 eV, dipole correction) relaxed up to 6 Å on each side of the interface, and the same atoms of each slab alone, for up to three pairs of endings. The values are those of the pair with the highest work of separation less the cost of its two cuts, which is the potential's less what the bare slabs gain in DFT. Band edges are those of the unstrained bulk crystals in HSE06, plus any spin–orbit shift from r²SCAN in VASP, lined up by the atoms' potentials in each slab's middle, and followed to the interface along any field there.", "check_against_measurements": {"summary": "The barriers were compared with published measurements on 249 pairs, whatever face was measured and with a pair's two barriers related by its measured gap, and were 0.45 eV off for electrons and 0.53 for holes (root mean square), with the largest misses on wide gaps. Their differences between two substrates under one metal beat predicting none, though for electrons only narrowly without the gaps of over 5 eV, but those between two metals on one substrate didn't: they were 0.44 eV off against 0.38, though 70% of those measured at 0.2 eV or more had the right sign. The works were compared with those of 62 pairs, mostly from liquid drops on ceramics or glass and then raised by 28% (the median by which the solid metals' calculated surface energies exceed their liquids' measured surface tensions), and were 0.76 J/m² too high on average, most of all on nitrides, SiC and diamond, and their differences were worse than predicting none (1.04 against 0.54 J/m²). The dipole is unchecked. Where two metals' barriers were calculated to differ by 0.65 eV or more, the measured difference was typically a third of that, so a ranking of metals is the calculation's, and may not hold in real contacts. The 25 electron barriers that were calculated at 0.6 eV or less, with 1.5 eV or more for holes, were 0.5 eV too low on average. About a fifth of the library was added after this comparison: most of its magnets, ordered alloys and semimetals, every crystal of over 24 atoms, and those with Pr, Nd or a noble gas. Eleven electron barriers with those metals, seven of them Cr's, were then 0.77 eV off, or 0.43 without Cr on BN, which was 2.2 eV too low. Three more were stopped unfinished.", "properties": {"electron barrier": {"bar": "missed, with an error in a change of substrate of 0.63 eV, against a bar of 0.40 and 1.31 for predicting no change", "least_change_taken_as_resolved": "0.65 eV"}, "hole barrier": {"bar": "missed, with an error in a change of substrate of 0.80 eV, against a bar of 0.40 and 1.71 for predicting no change", "least_change_taken_as_resolved": "0.8 eV"}}, "failed": {"a barrier's change between two metals on one substrate": "an error of 0.44 eV, against a bar of 0.40 and 0.38 for predicting no change", "work of separation": "an error in a change of 1.04 J/m², against a bar of 0.45 and 0.54 for predicting no change"}}, "known_limit": "Against measurements of liquid metals on crystals with a gap, this method's works of separation did worse than predicting no change. They are those of ideal, clean faces, and can be many times the measured ones, above all on diamond, SiC and nitrides. Our DFT code often warns that a k-mesh, which is shifted off Γ, lacks the crystal's symmetry. For 107 bulk crystals with that warning, the HSE06 gaps were within 0.1 eV of VASP's. Its effect on the slabs is untested.", "warnings": ["Nothing tests how far the two crystals would react in time, or whether this interface could be grown. Other faces, endings or oxygen contents can give very different values."], "caution": "Some of these results are doubtful; see the notes after them.", "substrate": {"formula": "La2Hf2O7", "space_group": "Fd-3m", "lattice_lengths_A": [10.736, 10.736, 10.736], "face": "(110)", "cells_in_the_ending": 1, "outer_planes_before_relaxing": "O₂, LaHf at 0.3 Å, O₂ at 0.7 Å, La₂Hf₂O₆ at 2.2 Å (the cut goes through a plane of O₄, and leaves it partly filled, with O₂)", "on_the_relaxed_bare_face": "each element's outermost atom lies at a depth of 0.0 Å for O, 0.2 Å for La and 0.3 Å for Hf", "hse06_gap_eV": 5.9, "r2scan_rvv10_gap_without_spin_orbit_coupling_eV": 4.76, "spin_orbit_coupling_included": true, "bare_ionisation_energy_eV": 6.66, "bare_electron_affinity_eV": 0.76}, "film": {"formula": "YB12", "space_group": "Fm-3m", "lattice_lengths_A": [7.488, 7.488, 7.488], "face": "(110)", "cells_in_the_ending": 1, "outer_planes_before_relaxing": "B₅, B₅ at 0.9 Å, YB₂ at 1.8 Å, B₅ at 2.7 Å", "on_the_relaxed_bare_face": "each element's outermost atom lies at a depth of 0.0 Å for B and 1.6 Å for Y", "note": "The lattice lengths are the unstrained crystal's, and the bare levels the strained film's.", "bare_work_function_eV": 5.23}, "fit": "2 cells of YB₁₂(110) on 1 of La₂Hf₂O₇(110), with [001] along [1-10], in 81.5 Å² and 214 atoms; the film is strained by +1.4% and +1.4% in the plane and −0.2% along its normal", "values": {"electron_barrier_eV": 1.8, "hole_barrier_eV": 4.1, "work_of_separation_J_per_m2": 1.36, "shortest_distance_across_A": 1.44, "interface_dipole_eV": 2.67}, "standard_errors": {}, "definitions": {"electron_barrier_eV": "The substrate's conduction edge less the Fermi level.", "hole_barrier_eV": "The Fermi level less the substrate's valence edge.", "work_of_separation_J_per_m2": "The energy to part the interface into two relaxed slabs, with the film still strained.", "shortest_distance_across_A": "The shortest distance between an atom of the substrate and one of the film.", "interface_dipole_eV": "How far joining raises the film's levels against the substrate's, from where a common vacuum level puts them."}, "search": ["the learned potential PET-MAD, with D3's dispersion, relaxed 30 placings of 3 pairs of endings, and has a work of separation of 1.59 J/m² for this one", "La₂Hf₂O₇ ends, before relaxing and in one cell of its face, in O₂, LaHf at 0.3 Å, O₂ at 0.7 Å, La₂Hf₂O₆ at 2.2 Å (the cut goes through a plane of O₄, and leaves it partly filled, with O₂)", "YB₁₂ ends, before relaxing and in one cell of its face, in B₅, B₅ at 0.9 Å, YB₂ at 1.8 Å, B₅ at 2.7 Å"], "other_endings": ["in the same DFT with YB₁₂ ending in YB₂, B₅ at 0.9 Å, B₅ at 1.8 Å, YB₂ at 2.6 Å, which ranks 0.10 J/m² behind: electron barrier 2.32 eV, hole barrier 3.59 eV, dipole +0.59 eV and work of separation 1.23 J/m², with a bare work function of 3.66 eV for YB₁₂ and B–O nearest across (its joined cell's furthest atom, of O, moved 0.52 Å)", "in the same DFT with YB₁₂ ending in B₂, B₃ at 0.9 Å, YB₂ at 1.8 Å, B₅ at 2.6 Å (the cut goes through a plane of B₅, and leaves it partly filled, with B₂), which ranks 0.26 J/m² behind: electron barrier 1.84 eV, hole barrier 4.07 eV, dipole +1.99 eV and work of separation 1.06 J/m², with a bare work function of 4.59 eV for YB₁₂ and B–O nearest across (its joined cell's furthest atom, of B, moved 2.26 Å; less sure, for a rearranged joined cell and a rearranged bare slab)"], "bonding": "shortest distance across 1.44 Å (B–O, the film's atom first); contacts within 1.17 times their covalent radii and 0.7 Å of both atoms' shortest: B–O 4.9 per nm² at 1.44–1.46 Å, B–La 15.9 per nm² at 2.66–3.33 Å", "structure": {"cell_A": [[7.592, 0.0, 0.0], [0.0, 10.736, 0.0], [0.0, 0.0, 43.2]], "symbols": "O O La Hf O O La La Hf Hf O O O O O O O O O O La La Hf Hf O O O O La La Hf Hf O O O O O O O O O O La La Hf Hf O O O O La La Hf Hf O O O O O O O O O O La La Hf Hf O O O O La La Hf Hf O O O O O O O O O O La La Hf Hf O O O O La La Hf Hf O O O O O O O O La Hf O O Y B B B B B B B B B B B B Y B B B B B B B B B B B B Y B B B B B B B B B B B B Y B B B B B B B B B B B B Y B B B B B B B B B B B B Y B B B B B B B B B B B B Y B B B B B B B B B B B B Y B B B B B B B B B B B B", "substrate_atoms": 110, "positions_from_the_learned_potential_A": [[5.9, 8.11, 6.65], [1.69, 8.11, 6.65], [3.79, 9.57, 6.86], [7.59, 9.23, 6.99], [1.48, 0.01, 7.21], [6.12, 0.01, 7.21], [1.92, 6.7, 8.62], [5.67, 6.7, 8.62], [1.8, 1.2, 8.81], [5.79, 1.2, 8.81], [3.79, 8.3, 8.68], [0.0, 5.51, 8.76], [0.0, 2.12, 8.74], [3.8, 0.72, 8.49], [0.0, 8.55, 8.8], [3.8, 5.18, 8.73], [1.58, 10.7, 10.31], [2.26, 2.7, 10.18], [5.34, 2.7, 10.17], [6.01, 10.7, 10.31], [7.59, 4.04, 10.48], [3.8, 9.26, 10.72], [7.59, 9.32, 10.7], [3.79, 4.1, 10.5], [6.01, 8.07, 10.99], [5.35, 5.36, 11.0], [2.24, 5.36, 11.0], [1.58, 8.07, 10.99], [5.69, 1.34, 12.52], [1.9, 1.34, 12.52], [5.69, 6.71, 12.52], [1.9, 6.71, 12.52], [7.59, 2.68, 12.52], [3.8, 10.74, 12.52], [3.8, 7.57, 12.52], [0.0, 5.85, 12.52], [3.8, 3.16, 12.52], [0.0, 10.26, 12.52], [5.35, 5.37, 14.08], [6.03, 8.05, 14.08], [1.56, 8.05, 14.08], [2.24, 5.37, 14.08], [3.8, 9.39, 14.42], [0.0, 4.03, 14.42], [3.8, 4.03, 14.42], [0.0, 9.39, 14.42], [2.24, 2.68, 14.76], [1.56, 10.74, 14.76], [6.03, 10.74, 14.76], [5.35, 2.68, 14.76], [1.9, 6.71, 16.32], [5.69, 6.71, 16.32], [1.9, 1.34, 16.32], [5.69, 1.34, 16.32], [3.8, 8.05, 16.32], [0.0, 5.37, 16.32], [0.0, 2.2, 16.32], [3.8, 0.48, 16.32], [0.0, 8.53, 16.32], [3.8, 4.89, 16.32], [1.56, 0.0, 17.88], [2.24, 2.68, 17.88], [5.35, 2.68, 17.88], [6.03, 0.0, 17.88], [0.0, 4.03, 18.22], [3.8, 9.39, 18.22], [0.0, 9.39, 18.22], [3.8, 4.03, 18.22], [6.03, 8.05, 18.56], [5.35, 5.37, 18.56], [2.24, 5.37, 18.56], [1.56, 8.05, 18.56], [5.66, 1.43, 20.02], [1.94, 1.43, 20.02], [5.7, 6.66, 20.1], [1.9, 6.66, 20.1], [0.0, 2.72, 20.14], [3.8, 10.71, 20.23], [3.8, 7.47, 20.08], [0.0, 5.84, 20.14], [3.8, 3.19, 20.13], [0.0, 10.43, 20.18], [5.35, 5.36, 21.71], [5.96, 8.26, 21.37], [1.63, 8.26, 21.37], [2.25, 5.36, 21.7], [3.79, 9.04, 22.0], [0.01, 4.15, 22.15], [3.8, 4.1, 22.13], [7.59, 9.25, 21.86], [2.25, 2.59, 22.36], [1.36, 10.47, 23.07], [6.23, 10.47, 23.06], [5.35, 2.6, 22.36], [2.01, 6.35, 24.59], [5.61, 6.37, 24.55], [1.84, 1.43, 23.94], [5.76, 1.43, 23.94], [3.8, 7.99, 24.01], [0.01, 5.37, 24.03], [0.0, 2.27, 23.97], [3.8, 1.06, 24.4], [7.58, 8.09, 23.58], [3.8, 4.85, 24.02], [1.38, 0.25, 25.69], [6.22, 0.25, 25.69], [3.79, 9.64, 25.92], [0.0, 9.57, 24.87], [6.21, 8.41, 25.8], [1.39, 8.41, 25.8], [3.79, 9.74, 36.55], [0.0, 0.75, 36.35], [7.59, 2.62, 36.33], [3.8, 1.67, 35.87], [6.22, 3.51, 35.88], [1.37, 10.59, 35.89], [1.38, 3.5, 35.89], [6.23, 10.6, 35.88], [4.99, 2.6, 35.03], [2.59, 0.76, 35.03], [2.6, 2.6, 35.03], [5.0, 0.76, 35.03], [0.0, 9.71, 35.02], [0.0, 1.67, 33.98], [3.79, 3.49, 34.0], [3.8, 10.6, 34.0], [7.59, 9.72, 33.27], [2.48, 0.78, 33.22], [5.11, 2.57, 33.22], [5.12, 0.78, 33.21], [2.48, 2.57, 33.21], [1.27, 10.63, 32.38], [6.32, 3.46, 32.38], [6.32, 10.63, 32.38], [1.27, 3.46, 32.37], [3.8, 1.67, 32.36], [3.8, 9.72, 31.47], [0.0, 0.78, 31.42], [7.59, 2.53, 31.46], [3.8, 1.74, 30.62], [6.34, 3.45, 30.57], [1.32, 10.61, 30.6], [1.25, 3.45, 30.57], [6.27, 10.61, 30.59], [5.16, 2.52, 29.7], [2.59, 0.72, 29.78], [2.44, 2.52, 29.7], [5.0, 0.72, 29.78], [7.59, 9.77, 29.68], [0.0, 1.67, 28.87], [3.8, 3.41, 28.75], [3.8, 10.55, 28.78], [0.0, 9.8, 27.9], [2.54, 0.83, 28.01], [5.29, 2.67, 27.87], [5.05, 0.83, 28.0], [2.31, 2.67, 27.87], [1.39, 10.68, 27.11], [6.68, 3.49, 27.15], [6.21, 10.69, 27.11], [0.91, 3.49, 27.15], [3.8, 2.09, 27.46], [3.79, 4.37, 36.55], [0.0, 6.12, 36.35], [7.59, 7.99, 36.33], [3.8, 7.04, 35.87], [6.22, 8.87, 35.88], [1.37, 5.23, 35.89], [1.38, 8.87, 35.89], [6.23, 5.23, 35.88], [4.99, 7.97, 35.03], [2.59, 6.13, 35.03], [2.6, 7.97, 35.03], [5.0, 6.13, 35.03], [0.0, 4.34, 35.02], [0.0, 7.04, 33.98], [3.79, 8.86, 34.0], [3.8, 5.24, 34.0], [7.59, 4.35, 33.27], [2.48, 6.15, 33.22], [5.11, 7.94, 33.22], [5.12, 6.15, 33.21], [2.48, 7.94, 33.21], [1.27, 5.26, 32.38], [6.32, 8.83, 32.38], [6.32, 5.26, 32.38], [1.27, 8.83, 32.37], [3.8, 7.04, 32.36], [3.8, 4.35, 31.46], [7.59, 6.13, 31.39], [0.0, 7.91, 31.43], [3.8, 7.05, 30.65], [6.31, 8.83, 30.6], [1.35, 5.25, 30.61], [1.29, 8.83, 30.59], [6.24, 5.25, 30.61], [5.06, 7.94, 29.82], [2.54, 6.14, 29.72], [2.54, 7.94, 29.82], [5.05, 6.15, 29.72], [7.59, 4.51, 29.8], [0.0, 7.05, 28.89], [3.8, 8.76, 28.72], [3.8, 5.14, 28.88], [0.0, 4.64, 28.07], [2.76, 6.06, 27.82], [5.18, 7.84, 28.1], [4.83, 6.06, 27.82], [2.42, 7.84, 28.1], [1.54, 5.0, 27.33], [6.29, 8.77, 27.2], [6.04, 4.98, 27.33], [1.31, 8.78, 27.2], [3.8, 7.32, 27.2]], "relaxed_positions_A": [[5.9, 8.11, 6.65], [1.69, 8.11, 6.65], [3.79, 9.57, 6.86], [7.59, 9.23, 6.99], [1.48, 0.01, 7.21], [6.12, 0.01, 7.21], [1.92, 6.7, 8.62], [5.67, 6.7, 8.62], [1.8, 1.2, 8.81], [5.79, 1.2, 8.81], [3.79, 8.3, 8.68], [0.0, 5.51, 8.76], [0.0, 2.12, 8.74], [3.8, 0.72, 8.49], [0.0, 8.55, 8.8], [3.8, 5.18, 8.73], [1.58, 10.7, 10.31], [2.26, 2.7, 10.18], [5.34, 2.7, 10.17], [6.01, 10.7, 10.31], [7.59, 4.04, 10.48], [3.8, 9.26, 10.72], [7.59, 9.32, 10.7], [3.79, 4.1, 10.5], [6.01, 8.07, 10.99], [5.35, 5.36, 11.0], [2.24, 5.36, 11.0], [1.58, 8.07, 10.99], [5.69, 1.34, 12.52], [1.9, 1.34, 12.52], [5.69, 6.71, 12.52], [1.9, 6.71, 12.52], [7.59, 2.68, 12.52], [3.8, 10.74, 12.52], [3.8, 7.57, 12.52], [0.0, 5.85, 12.52], [3.8, 3.16, 12.52], [0.0, 10.26, 12.52], [5.35, 5.37, 14.08], [6.03, 8.05, 14.08], [1.56, 8.05, 14.08], [2.24, 5.37, 14.08], [3.8, 9.39, 14.42], [0.0, 4.03, 14.42], [3.8, 4.03, 14.42], [0.0, 9.39, 14.42], [2.24, 2.68, 14.76], [1.56, 10.74, 14.76], [6.03, 10.74, 14.76], [5.35, 2.68, 14.76], [1.9, 6.71, 16.32], [5.69, 6.71, 16.32], [1.9, 1.34, 16.32], [5.69, 1.34, 16.32], [3.8, 8.05, 16.32], [0.0, 5.37, 16.32], [0.0, 2.2, 16.32], [3.8, 0.48, 16.32], [0.0, 8.53, 16.32], [3.8, 4.89, 16.32], [1.56, 0.0, 17.88], [2.24, 2.68, 17.88], [5.35, 2.68, 17.88], [6.03, 0.0, 17.88], [0.0, 4.03, 18.22], [3.8, 9.39, 18.22], [0.0, 9.39, 18.22], [3.8, 4.03, 18.22], [6.03, 8.05, 18.56], [5.35, 5.37, 18.56], [2.24, 5.37, 18.56], [1.56, 8.05, 18.56], [5.66, 1.44, 20.07], [1.93, 1.44, 20.06], [5.7, 6.66, 20.11], [1.89, 6.66, 20.11], [0.0, 2.73, 20.15], [3.8, 10.72, 20.22], [3.8, 7.46, 20.08], [-0.0, 5.83, 20.12], [3.8, 3.19, 20.13], [0.0, 10.44, 20.15], [5.35, 5.36, 21.71], [5.97, 8.26, 21.35], [1.62, 8.26, 21.35], [2.24, 5.36, 21.7], [3.79, 9.04, 22.02], [0.0, 4.15, 22.18], [3.8, 4.1, 22.15], [7.59, 9.28, 21.86], [2.25, 2.6, 22.37], [1.38, 10.51, 23.01], [6.21, 10.52, 23.0], [5.35, 2.6, 22.37], [2.01, 6.36, 24.62], [5.6, 6.37, 24.6], [1.84, 1.43, 23.96], [5.75, 1.43, 23.96], [3.8, 8.01, 23.99], [0.0, 5.38, 24.06], [0.0, 2.27, 23.96], [3.8, 1.04, 24.41], [7.58, 8.12, 23.56], [3.8, 4.83, 24.03], [1.37, 0.25, 25.69], [6.22, 0.25, 25.69], [3.8, 9.6, 25.97], [0.0, 9.56, 24.88], [6.24, 8.4, 25.84], [1.35, 8.4, 25.84], [3.79, 9.78, 36.62], [0.0, 0.79, 36.41], [7.59, 2.66, 36.4], [3.8, 1.71, 35.93], [6.22, 3.54, 35.95], [1.37, 10.63, 35.96], [1.38, 3.54, 35.96], [6.23, 10.63, 35.95], [4.99, 2.64, 35.1], [2.59, 0.79, 35.1], [2.6, 2.64, 35.1], [5.01, 0.8, 35.09], [0.0, 9.75, 35.09], [0.0, 1.71, 34.05], [3.8, 3.53, 34.07], [3.8, 10.64, 34.06], [7.59, 9.76, 33.34], [2.48, 0.82, 33.28], [5.11, 2.61, 33.28], [5.12, 0.82, 33.28], [2.48, 2.61, 33.28], [1.27, 10.67, 32.45], [6.32, 3.5, 32.44], [6.32, 10.66, 32.44], [1.27, 3.5, 32.44], [3.8, 1.71, 32.42], [3.8, 9.75, 31.56], [0.0, 0.82, 31.49], [7.59, 2.59, 31.49], [3.8, 1.76, 30.68], [6.31, 3.51, 30.65], [1.31, 10.66, 30.64], [1.28, 3.51, 30.65], [6.29, 10.66, 30.64], [5.11, 2.61, 29.8], [2.56, 0.78, 29.81], [2.48, 2.61, 29.8], [5.04, 0.78, 29.81], [7.59, 9.81, 29.72], [0.0, 1.67, 28.92], [3.8, 3.47, 28.72], [3.8, 10.58, 28.88], [0.0, 9.84, 27.92], [2.58, 0.8, 28.01], [5.29, 2.66, 27.98], [5.01, 0.8, 28.01], [2.3, 2.66, 27.97], [1.4, 10.71, 27.12], [6.69, 3.5, 27.23], [6.2, 10.71, 27.12], [0.9, 3.5, 27.23], [3.8, 2.08, 27.55], [3.79, 4.41, 36.62], [0.0, 6.16, 36.41], [7.59, 8.03, 36.4], [3.8, 7.08, 35.93], [6.22, 8.91, 35.95], [1.37, 5.26, 35.96], [1.38, 8.91, 35.96], [6.23, 5.27, 35.95], [4.99, 8.01, 35.1], [2.59, 6.16, 35.1], [2.6, 8.01, 35.1], [5.01, 6.16, 35.09], [0.0, 4.38, 35.09], [0.0, 7.08, 34.05], [3.8, 8.9, 34.07], [3.8, 5.27, 34.06], [7.59, 4.39, 33.34], [2.48, 6.19, 33.28], [5.11, 7.98, 33.28], [5.12, 6.19, 33.28], [2.48, 7.98, 33.28], [1.27, 5.3, 32.45], [6.32, 8.86, 32.44], [6.32, 5.3, 32.44], [1.27, 8.87, 32.44], [3.8, 7.08, 32.42], [3.8, 4.38, 31.53], [7.59, 6.17, 31.44], [0.0, 7.96, 31.5], [3.8, 7.12, 30.72], [6.31, 8.87, 30.65], [1.37, 5.31, 30.67], [1.28, 8.87, 30.65], [6.22, 5.31, 30.67], [5.08, 7.96, 29.84], [2.58, 6.16, 29.79], [2.51, 7.96, 29.84], [5.01, 6.16, 29.79], [7.59, 4.55, 29.88], [0.0, 7.07, 28.93], [3.8, 8.83, 28.88], [3.8, 5.18, 28.84], [0.0, 4.66, 28.2], [2.66, 6.11, 27.86], [5.12, 7.92, 28.11], [4.93, 6.11, 27.86], [2.47, 7.92, 28.11], [1.45, 5.05, 27.37], [6.26, 8.81, 27.23], [6.14, 5.05, 27.37], [1.33, 8.81, 27.23], [3.8, 7.21, 27.15]], "largest_force_eV_per_A": 0.067}, "notes_on_the_results": {"warnings": ["La₂Hf₂O₇'s bare levels, and so the dipole, are those of its partly filled plane, and may be far from a real surface's. So may the line-up, where the crystals hardly bond."]}, "run_times": ["structure search with the learned potential PET-MAD and D3 (214 atoms): 815 s on 16 vCPUs (AMD EPYC).", "r²SCAN+rVV10 potentials and edges of a bulk crystal in our DFT code (22 atoms): 9 s on 16 vCPUs (AMD EPYC).", "HSE06 band edges of a bulk crystal in our DFT code (22 atoms): 20 s on 60 vCPUs (AMD EPYC).", "r²SCAN+rVV10 relaxation of a slab in our DFT code, 9 runs (104 to 214 atoms): 65 to 2,158 s each on 16 vCPUs (Intel Xeon).", "r²SCAN+rVV10 single point of a slab in our DFT code, 7 runs (104 to 214 atoms): 46 to 851 s each on 16 vCPUs (Intel Xeon)."]}